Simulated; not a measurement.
{"material": "Pbcn MgTe₂O₅(001) on P4₂/nmc ZrO₂(001)", "family": "junctions of semiconductors and insulators", "design": {"substrate": "ZrO2 P4_2/nmc", "film": "MgTe2O5", "fit": 1}, "method": "One abrupt interface between two stoichiometric slabs in vacuum, at 0 K, with the film strained to the substrate. Indices are on the axes of each space group's standard setting. Each crystal was relaxed beforehand in r²SCAN+rVV10 in VASP. The learned potential PET-MAD ranked its faces and endings, and with D3 chose the arrangement, and but for magnetic metals and some other magnets set the film's thinning and inner displacements and each slab's far face, which DFT holds as they are. r²SCAN+rVV10 in our DFT code (PAW, 480 eV, dipole correction) relaxed up to 6 Å on each side of the interface, and the same atoms of each slab alone, for up to three pairs of endings. The values are those of the pair with the highest work of separation less the cost of its two cuts, which is the potential's less what the bare slabs gain in DFT. Band edges are those of the unstrained bulk crystals in HSE06, plus any spin–orbit shift from r²SCAN in VASP, lined up by the atoms' potentials in each slab's middle, and followed to the interface along any field there.", "check_against_measurements": {"summary": "The valence offsets were compared with published measurements on 103 pairs, whatever face was measured, and the conduction offsets on 40, many of them derived from measured gaps. They were 0.91 and 0.93 eV off (root mean square). Half of the valence offsets were within 0.38 eV, but 19 missed by over 1 eV, and the worst by 3.9 eV. Sorted afterwards, those with a face that is said to be made neutral by a partly filled plane, or with a warning of a field, did no better than predicting no change, and those with a gap of over 6 eV were about 1.2 eV off. The work and the dipole are unchecked. About a fifth of the library was added after this comparison: most of its magnets, ordered alloys and semimetals, every crystal of over 24 atoms, and those with Pr, Nd or a noble gas.", "properties": {"valence offset": {"bar": "missed, with a mean error in a change of 0.92 eV, against a bar of 0.35 and 1.76 for predicting no change", "least_change_taken_as_resolved": "0.95 eV"}, "conduction offset": {"bar": "missed, with a mean error in a change of 0.70 eV, against a bar of 0.35 and 1.42 for predicting no change", "least_change_taken_as_resolved": "0.95 eV"}}}, "warnings": ["Only those faces of MgTe₂O₅ that have small cells were tried, so it may have one of lower energy.", "Nothing tests how far the two crystals would react in time, or whether this interface could be grown. Other faces, endings or oxygen contents can give very different values."], "caution": "Some of these results are doubtful; see the notes after them.", "substrate": {"formula": "ZrO2", "space_group": "P4_2/nmc", "lattice_lengths_A": [3.596, 3.596, 5.201], "face": "(001)", "cells_in_the_ending": 1, "outer_planes_before_relaxing": "O, Zr at 1.0 Å, O at 2.1 Å, O at 2.6 Å", "on_the_relaxed_bare_face": "each element's outermost atom lies at a depth of 0.0 Å for O and 0.9 Å for Zr", "hse06_gap_eV": 5.69, "r2scan_rvv10_gap_without_spin_orbit_coupling_eV": 4.58, "spin_orbit_coupling_included": true, "bare_ionisation_energy_eV": 8.89, "bare_electron_affinity_eV": 3.19}, "film": {"formula": "MgTe2O5", "space_group": "Pbcn", "lattice_lengths_A": [7.217, 10.587, 5.939], "face": "(001)", "cells_in_the_ending": 1, "outer_planes_before_relaxing": "Te₂O₂, O₂ at 1.1 Å, Mg₂O₂ at 1.5 Å, O₂ at 1.8 Å (the cut goes through a plane of Te₄O₂, and leaves it partly filled, with Te₂O₂)", "on_the_relaxed_bare_face": "each element's outermost atom lies at a depth of 0.0 Å for Te, 0.4 Å for O and 1.6 Å for Mg", "note": "The lattice lengths are the unstrained crystal's, and the bare levels the strained film's.", "hse06_gap_eV": 3.27, "r2scan_rvv10_gap_without_spin_orbit_coupling_eV": 2.68, "spin_orbit_coupling_included": true, "bare_ionisation_energy_eV": 5.1, "bare_electron_affinity_eV": 1.83}, "fit": "1 cell of MgTe₂O₅(001) on 6 of ZrO₂(001), with [100] along [100], in 77.6 Å² and 238 atoms; the film is strained by +1.9% and −0.4% in the plane and −0.6% along its normal", "values": {"valence_offset_eV": 2.06, "conduction_offset_eV": -0.36, "work_of_separation_J_per_m2": 0.39, "shortest_distance_across_A": 2.2, "interface_dipole_eV": -1.72, "alignment": "straddling (type I), with the lower conduction edge in MgTe₂O₅ and the higher valence edge in MgTe₂O₅"}, "standard_errors": {}, "definitions": {"valence_offset_eV": "The film's valence edge less the substrate's.", "conduction_offset_eV": "The film's conduction edge less the substrate's.", "work_of_separation_J_per_m2": "The energy to part the interface into two relaxed slabs, with the film still strained.", "shortest_distance_across_A": "The shortest distance between an atom of the substrate and one of the film.", "interface_dipole_eV": "How far joining raises the film's levels against the substrate's, from where a common vacuum level puts them."}, "search": ["the learned potential PET-MAD, with D3's dispersion, relaxed 32 placings, and has a work of separation of 0.44 J/m² for this one", "ZrO₂ ends, before relaxing and in one cell of its face, in O, Zr at 1.0 Å, O at 2.1 Å, O at 2.6 Å", "MgTe₂O₅ ends, before relaxing and in one cell of its face, in Te₂O₂, O₂ at 1.1 Å, Mg₂O₂ at 1.5 Å, O₂ at 1.8 Å (the cut goes through a plane of Te₄O₂, and leaves it partly filled, with Te₂O₂)"], "other_endings": [], "bonding": "shortest distance across 2.20 Å (O–Zr, the film's atom first); contacts within 1.17 times their covalent radii and 0.7 Å of both atoms' shortest: O–Zr 2.6 per nm² at 2.20–2.29 Å, Te–Zr 1.3 per nm² at 3.27 Å", "structure": {"cell_A": [[7.192, 0.0, 0.0], [0.0, 10.788, 0.0], [0.0, 0.0, 53.76]], "symbols": "O Zr O O Zr O O Zr O O Zr O O Zr O O Zr O O Zr O O Zr O O Zr O O Zr O O Zr O O Zr O O Zr O O Zr O O Zr O O Zr O O Zr O O Zr O O Zr O O Zr O O Zr O O Zr O O Zr O O Zr O O Zr O O Zr O O Zr O O Zr O O Zr O O Zr O O Zr O O Zr O O Zr O O Zr O O Zr O O Zr O O Zr O O Zr O O Zr O O Zr O O Zr O O Zr O Te Te O O O O Mg Mg O O O O O O Te Te Te Te O O O O Mg Mg O O O O O O Te Te Te Te O O O O Mg Mg O O O O O O Te Te Te Te O O O O Mg Mg O O O O O O Te Te Te Te O O O O Mg Mg O O O O O O Te Te Te Te O O O O Mg Mg O O O O O O Te Te Te Te O O O O Mg Mg O O O O O O Te Te", "substrate_atoms": 126, "positions_from_the_learned_potential_A": [[1.78, 0.01, 6.88], [1.78, 1.8, 7.83], [7.18, 1.81, 8.76], [1.78, 0.01, 9.5], [7.17, 0.0, 10.47], [7.19, 1.8, 11.47], [1.8, 0.0, 12.08], [1.8, 1.8, 13.09], [0.0, 1.8, 14.13], [1.8, 0.0, 14.65], [0.0, 0.0, 15.69], [0.0, 1.8, 16.73], [1.8, 0.0, 17.25], [1.8, 1.8, 18.29], [0.01, 1.81, 19.31], [1.75, 10.76, 19.92], [7.19, 10.75, 20.96], [6.95, 1.8, 21.89], [1.4, 10.73, 22.75], [1.83, 1.81, 23.46], [0.01, 1.9, 24.57], [1.78, 3.6, 6.88], [1.78, 5.4, 7.83], [7.18, 5.4, 8.76], [1.78, 3.6, 9.5], [7.17, 3.6, 10.47], [7.19, 5.4, 11.47], [1.8, 3.6, 12.08], [1.8, 5.39, 13.09], [0.0, 5.39, 14.13], [1.8, 3.6, 14.65], [0.0, 3.6, 15.69], [0.0, 5.39, 16.73], [1.8, 3.6, 17.25], [1.8, 5.39, 18.29], [7.19, 5.44, 19.32], [1.76, 3.63, 19.9], [0.01, 3.62, 20.94], [6.93, 5.43, 21.91], [1.43, 3.65, 22.7], [1.1, 5.46, 23.72], [6.45, 5.16, 24.58], [1.78, 7.2, 6.88], [1.78, 9.0, 7.83], [7.18, 9.0, 8.76], [1.78, 7.2, 9.5], [7.17, 7.19, 10.47], [7.19, 8.99, 11.47], [1.8, 7.19, 12.08], [1.8, 8.99, 13.09], [0.0, 8.99, 14.13], [1.8, 7.19, 14.65], [0.0, 7.19, 15.69], [0.0, 8.99, 16.73], [1.8, 7.19, 17.25], [1.8, 8.99, 18.29], [7.19, 8.95, 19.32], [1.82, 7.2, 19.87], [0.04, 7.18, 20.86], [6.94, 8.93, 21.91], [1.53, 7.16, 22.58], [1.23, 8.87, 23.67], [6.56, 9.23, 24.55], [5.38, 0.01, 6.88], [5.38, 1.8, 7.83], [3.58, 1.81, 8.76], [5.38, 0.01, 9.5], [3.58, 0.0, 10.47], [3.59, 1.8, 11.47], [5.39, 0.0, 12.08], [5.39, 1.8, 13.09], [3.6, 1.8, 14.13], [5.39, 0.0, 14.65], [3.6, 0.0, 15.69], [3.6, 1.8, 16.73], [5.39, 0.0, 17.25], [5.39, 1.8, 18.29], [3.6, 1.79, 19.3], [5.41, 0.01, 19.89], [3.61, 0.01, 20.83], [3.12, 1.79, 21.77], [5.08, 0.08, 22.58], [5.46, 1.82, 23.58], [3.61, 1.83, 24.44], [5.38, 3.6, 6.88], [5.38, 5.4, 7.83], [3.58, 5.4, 8.76], [5.38, 3.6, 9.5], [3.58, 3.6, 10.47], [3.59, 5.4, 11.47], [5.39, 3.6, 12.08], [5.39, 5.39, 13.09], [3.6, 5.39, 14.13], [5.39, 3.6, 14.65], [3.6, 3.6, 15.69], [3.6, 5.39, 16.73], [5.39, 3.6, 17.25], [5.39, 5.39, 18.29], [3.6, 5.37, 19.29], [5.39, 3.59, 19.88], [3.6, 3.58, 20.84], [3.44, 5.35, 21.82], [5.06, 3.52, 22.58], [4.68, 5.29, 23.59], [2.98, 5.18, 24.57], [5.38, 7.2, 6.88], [5.38, 9.0, 7.83], [3.58, 9.0, 8.76], [5.38, 7.2, 9.5], [3.58, 7.19, 10.47], [3.59, 8.99, 11.47], [5.39, 7.19, 12.08], [5.39, 8.99, 13.09], [3.6, 8.99, 14.13], [5.39, 7.19, 14.65], [3.6, 7.19, 15.69], [3.6, 8.99, 16.73], [5.39, 7.19, 17.25], [5.39, 8.99, 18.29], [3.6, 9.04, 19.29], [5.35, 7.2, 19.96], [3.58, 7.18, 20.94], [3.41, 9.03, 21.84], [4.88, 7.18, 22.87], [4.75, 9.08, 23.53], [3.07, 9.16, 24.54], [3.76, 1.19, 46.88], [5.06, 6.59, 46.88], [5.29, 0.25, 46.48], [3.54, 5.65, 46.48], [3.9, 2.77, 45.86], [4.93, 8.16, 45.86], [6.31, 9.79, 45.32], [2.51, 4.4, 45.31], [6.36, 5.76, 45.73], [2.46, 0.37, 45.72], [0.5, 8.34, 45.09], [1.13, 2.95, 45.08], [1.53, 5.81, 44.29], [0.09, 0.42, 44.29], [7.18, 6.84, 44.14], [1.64, 1.45, 44.13], [5.28, 3.41, 44.02], [3.54, 8.81, 44.03], [3.67, 4.31, 43.67], [5.15, 9.71, 43.67], [4.92, 1.9, 42.96], [3.9, 7.29, 42.96], [6.23, 0.33, 42.54], [2.59, 5.72, 42.54], [6.23, 4.4, 42.58], [2.59, 9.79, 42.58], [1.16, 7.3, 42.14], [0.46, 1.91, 42.15], [0.12, 9.83, 41.36], [1.51, 4.44, 41.36], [1.65, 8.81, 41.12], [7.17, 3.42, 41.12], [3.57, 1.39, 41.04], [5.25, 6.78, 41.04], [5.11, 0.37, 40.8], [3.71, 5.77, 40.8], [3.99, 2.94, 40.05], [4.84, 8.34, 40.05], [6.21, 9.89, 39.61], [2.61, 4.49, 39.61], [6.21, 5.78, 39.61], [2.61, 0.39, 39.6], [0.4, 8.33, 39.16], [1.23, 2.95, 39.16], [1.51, 5.76, 38.41], [0.12, 0.37, 38.41], [7.17, 6.78, 38.17], [1.65, 1.39, 38.16], [5.25, 3.42, 38.09], [3.57, 8.81, 38.09], [3.71, 4.44, 37.85], [5.11, 9.83, 37.85], [4.83, 1.87, 37.1], [3.98, 7.26, 37.1], [6.21, 0.31, 36.65], [2.61, 5.71, 36.65], [6.21, 4.43, 36.65], [2.61, 9.82, 36.66], [1.23, 7.26, 36.21], [0.39, 1.87, 36.21], [0.12, 9.83, 35.46], [1.51, 4.44, 35.46], [1.65, 8.81, 35.22], [7.17, 3.42, 35.21], [3.57, 1.39, 35.14], [5.25, 6.78, 35.14], [5.11, 0.37, 34.89], [3.71, 5.77, 34.89], [3.99, 2.94, 34.15], [4.84, 8.34, 34.15], [6.21, 9.89, 33.7], [2.61, 4.49, 33.7], [6.21, 5.78, 33.7], [2.61, 0.39, 33.7], [0.4, 8.33, 33.26], [1.23, 2.95, 33.25], [1.51, 5.76, 32.51], [0.12, 0.37, 32.51], [7.17, 6.78, 32.26], [1.65, 1.39, 32.26], [5.25, 3.42, 32.19], [3.57, 8.81, 32.19], [3.67, 4.38, 31.92], [5.15, 9.78, 31.97], [4.78, 1.83, 31.32], [4.02, 7.28, 31.19], [6.18, 0.31, 30.82], [2.63, 5.73, 30.73], [6.14, 4.34, 30.64], [2.63, 9.78, 30.7], [1.29, 7.28, 30.34], [0.3, 1.91, 30.31], [0.04, 9.69, 29.72], [1.57, 4.32, 29.57], [1.63, 8.82, 29.28], [7.15, 3.4, 29.21], [3.51, 1.38, 29.37], [5.29, 6.8, 29.11], [4.95, 0.25, 29.25], [3.71, 5.78, 28.88], [4.21, 2.81, 28.39], [4.74, 8.32, 28.19], [6.03, 9.92, 28.09], [2.89, 4.18, 28.06], [6.33, 6.04, 27.56], [2.53, 0.35, 27.92], [0.11, 8.64, 27.21], [1.51, 2.91, 27.28], [0.93, 7.13, 25.14], [6.88, 0.79, 27.37], [6.47, 7.41, 26.08], [1.31, 1.16, 26.6]], "relaxed_positions_A": [[1.78, 0.01, 6.88], [1.78, 1.8, 7.83], [7.18, 1.81, 8.76], [1.78, 0.01, 9.5], [7.17, 0.0, 10.47], [7.19, 1.8, 11.47], [1.8, 0.0, 12.08], [1.8, 1.8, 13.09], [0.0, 1.8, 14.13], [1.8, 0.0, 14.65], [0.0, 0.0, 15.69], [0.0, 1.8, 16.73], [1.8, 0.0, 17.25], [1.8, 1.8, 18.29], [0.01, 1.81, 19.31], [1.75, 10.76, 19.91], [7.18, 10.76, 20.96], [6.97, 1.8, 21.89], [1.42, 10.73, 22.73], [1.81, 1.82, 23.45], [0.0, 1.89, 24.55], [1.78, 3.6, 6.88], [1.78, 5.4, 7.83], [7.18, 5.4, 8.76], [1.78, 3.6, 9.5], [7.17, 3.6, 10.47], [7.19, 5.4, 11.47], [1.8, 3.6, 12.08], [1.8, 5.39, 13.09], [0.0, 5.39, 14.13], [1.8, 3.6, 14.65], [0.0, 3.6, 15.69], [0.0, 5.39, 16.73], [1.8, 3.6, 17.25], [1.8, 5.39, 18.29], [7.19, 5.44, 19.32], [1.75, 3.63, 19.89], [-0.0, 3.62, 20.94], [6.93, 5.44, 21.91], [1.43, 3.66, 22.68], [1.11, 5.47, 23.71], [6.47, 5.14, 24.57], [1.78, 7.2, 6.88], [1.78, 9.0, 7.83], [7.18, 9.0, 8.76], [1.78, 7.2, 9.5], [7.17, 7.19, 10.47], [7.19, 8.99, 11.47], [1.8, 7.19, 12.08], [1.8, 8.99, 13.09], [0.0, 8.99, 14.13], [1.8, 7.19, 14.65], [0.0, 7.19, 15.69], [0.0, 8.99, 16.73], [1.8, 7.19, 17.25], [1.8, 8.99, 18.29], [7.19, 8.94, 19.32], [1.82, 7.19, 19.87], [0.04, 7.19, 20.86], [6.94, 8.93, 21.91], [1.54, 7.17, 22.56], [1.21, 8.89, 23.68], [6.55, 9.27, 24.54], [5.38, 0.01, 6.88], [5.38, 1.8, 7.83], [3.58, 1.81, 8.76], [5.38, 0.01, 9.5], [3.58, 0.0, 10.47], [3.59, 1.8, 11.47], [5.39, 0.0, 12.08], [5.39, 1.8, 13.09], [3.6, 1.8, 14.13], [5.39, 0.0, 14.65], [3.6, 0.0, 15.69], [3.6, 1.8, 16.73], [5.39, 0.0, 17.25], [5.39, 1.8, 18.29], [3.6, 1.79, 19.3], [5.4, 0.01, 19.88], [3.6, 0.02, 20.83], [3.12, 1.79, 21.76], [5.09, 0.09, 22.56], [5.46, 1.82, 23.58], [3.59, 1.84, 24.42], [5.38, 3.6, 6.88], [5.38, 5.4, 7.83], [3.58, 5.4, 8.76], [5.38, 3.6, 9.5], [3.58, 3.6, 10.47], [3.59, 5.4, 11.47], [5.39, 3.6, 12.08], [5.39, 5.39, 13.09], [3.6, 5.39, 14.13], [5.39, 3.6, 14.65], [3.6, 3.6, 15.69], [3.6, 5.39, 16.73], [5.39, 3.6, 17.25], [5.39, 5.39, 18.29], [3.59, 5.36, 19.29], [5.39, 3.59, 19.87], [3.59, 3.58, 20.84], [3.45, 5.35, 21.82], [5.08, 3.52, 22.56], [4.7, 5.3, 23.58], [2.99, 5.19, 24.55], [5.38, 7.2, 6.88], [5.38, 9.0, 7.83], [3.58, 9.0, 8.76], [5.38, 7.2, 9.5], [3.58, 7.19, 10.47], [3.59, 8.99, 11.47], [5.39, 7.19, 12.08], [5.39, 8.99, 13.09], [3.6, 8.99, 14.13], [5.39, 7.19, 14.65], [3.6, 7.19, 15.69], [3.6, 8.99, 16.73], [5.39, 7.19, 17.25], [5.39, 8.99, 18.29], [3.59, 9.04, 19.29], [5.35, 7.2, 19.95], [3.57, 7.18, 20.94], [3.44, 9.03, 21.83], [4.88, 7.19, 22.86], [4.75, 9.09, 23.53], [3.05, 9.17, 24.52], [3.8, 1.17, 46.92], [5.11, 6.56, 46.93], [5.33, 0.23, 46.53], [3.58, 5.62, 46.53], [3.95, 2.74, 45.91], [4.97, 8.14, 45.91], [6.35, 9.76, 45.36], [2.56, 4.37, 45.36], [6.41, 5.73, 45.78], [2.51, 0.34, 45.77], [0.55, 8.32, 45.14], [1.18, 2.93, 45.13], [1.58, 5.79, 44.34], [0.14, 0.4, 44.34], [7.23, 6.81, 44.18], [1.69, 1.42, 44.18], [5.32, 3.39, 44.07], [3.59, 8.78, 44.07], [3.72, 4.29, 43.72], [5.2, 9.68, 43.72], [4.97, 1.87, 43.0], [3.94, 7.27, 43.0], [6.28, 0.3, 42.59], [2.63, 5.7, 42.59], [6.28, 4.38, 42.63], [2.63, 9.77, 42.63], [1.2, 7.28, 42.19], [0.51, 1.89, 42.19], [0.17, 9.81, 41.41], [1.56, 4.41, 41.41], [1.7, 8.78, 41.17], [7.22, 3.4, 41.17], [3.62, 1.37, 41.09], [5.29, 6.76, 41.09], [5.15, 0.34, 40.85], [3.76, 5.74, 40.84], [4.04, 2.92, 40.1], [4.88, 8.31, 40.1], [6.26, 9.86, 39.65], [2.66, 4.47, 39.65], [6.25, 5.75, 39.65], [2.66, 0.36, 39.65], [0.44, 8.31, 39.21], [1.28, 2.92, 39.2], [1.55, 5.74, 38.46], [0.17, 0.35, 38.46], [7.21, 6.76, 38.21], [1.7, 1.37, 38.21], [5.29, 3.4, 38.14], [3.62, 8.79, 38.14], [3.76, 4.41, 37.9], [5.16, 9.81, 37.89], [4.88, 1.84, 37.15], [4.03, 7.24, 37.14], [6.26, 0.29, 36.7], [2.66, 5.68, 36.7], [6.26, 4.4, 36.7], [2.66, 9.79, 36.7], [1.28, 7.23, 36.26], [0.44, 1.84, 36.26], [0.17, 9.81, 35.51], [1.56, 4.41, 35.51], [1.7, 8.78, 35.26], [7.22, 3.4, 35.26], [3.62, 1.37, 35.19], [5.29, 6.76, 35.19], [5.15, 0.34, 34.94], [3.76, 5.74, 34.94], [4.04, 2.92, 34.2], [4.88, 8.31, 34.2], [6.26, 9.86, 33.75], [2.66, 4.47, 33.75], [6.25, 5.75, 33.75], [2.66, 0.36, 33.74], [0.44, 8.31, 33.3], [1.28, 2.92, 33.3], [1.55, 5.74, 32.55], [0.17, 0.35, 32.56], [7.21, 6.76, 32.31], [1.7, 1.37, 32.31], [5.29, 3.4, 32.23], [3.62, 8.79, 32.24], [3.72, 4.35, 31.96], [5.18, 9.75, 32.02], [4.82, 1.82, 31.37], [4.08, 7.28, 31.21], [6.22, 0.29, 30.87], [2.69, 5.7, 30.78], [6.19, 4.33, 30.68], [2.67, 9.76, 30.74], [1.36, 7.26, 30.37], [0.33, 1.89, 30.35], [0.08, 9.65, 29.77], [1.62, 4.29, 29.61], [1.68, 8.8, 29.35], [7.19, 3.39, 29.27], [3.56, 1.37, 29.39], [5.32, 6.79, 29.14], [5.0, 0.24, 29.28], [3.77, 5.77, 28.9], [4.27, 2.79, 28.44], [4.79, 8.31, 28.23], [6.09, 9.92, 28.13], [2.94, 4.15, 28.08], [6.4, 6.06, 27.57], [2.62, 0.36, 27.94], [0.13, 8.65, 27.19], [1.58, 2.9, 27.25], [0.9, 7.13, 25.12], [6.99, 0.78, 27.44], [6.48, 7.41, 26.12], [1.39, 1.13, 26.63]], "largest_force_eV_per_A": 0.087}, "notes_on_the_results": {"warnings": ["MgTe₂O₅'s bare levels, and so the dipole, are those of its partly filled plane, and may be far from a real surface's. So may the line-up, where the crystals hardly bond.", "The joined cell has rearranged, moving an atom of O in MgTe₂O₅ by 2.2 Å, and another search could end elsewhere.", "The crystals have begun to react or mix, and the values include that. These atoms have lost at least half of their shortest bonds to their own crystal, and are bonded to the other: 1 O of MgTe₂O₅ (from Mg to Zr)."]}, "run_times": ["structure search with the learned potential PET-MAD and D3 (238 atoms): 1,316 s on 16 vCPUs (AMD EPYC).", "r²SCAN+rVV10 potentials and edges of a bulk crystal in our DFT code, 2 runs (6 to 32 atoms): 4 to 8 s each on 16 vCPUs (AMD EPYC).", "HSE06 band edges of a bulk crystal in our DFT code (6 atoms): 6 s on 16 vCPUs (AMD EPYC).", "HSE06 band edges of a bulk crystal in our DFT code (32 atoms): 12 s on 60 vCPUs (AMD EPYC).", "r²SCAN+rVV10 relaxation of a slab in our DFT code, 3 runs (112 to 238 atoms): 68 to 693 s each on 16 vCPUs (AMD EPYC).", "r²SCAN+rVV10 single point of a slab in our DFT code, 3 runs (112 to 238 atoms): 58 to 334 s each on 16 vCPUs (AMD EPYC, Intel Xeon)."]}